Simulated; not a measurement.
{"property": "how strain changes a point defect's energies", "host": "β-Si3N4", "formula": "Si3N4", "defect": "Si on a site of N paired with Si on a site of N", "symbol": "Si_N–Si_N", "method": "Plane-wave PAW DFT, in a supercell of 168 sites with one k-point away from Γ, Gaussian smearing of 0.01 eV and no symmetry, at 0 K and without vibrations, dispersion or spin–orbit coupling. Each charge starts from its own lowest site, structure and spin, which a search of many sites, rebonded shapes and random moves had found in r²SCAN and HSE06, without strain and with an older build. HSE06 relaxed the atoms to 0.005 eV/Å without strain, and to 0.01 at each strain of the series. DD-r²SCAN and r²SCAN each moved the atoms again, without strain. Each method has its own lattice and elastic constants, and its cutoff's middle is 510 eV in HSE06, 570 eV in DD-r²SCAN and 570 eV in r²SCAN. DD-r²SCAN is a dielectric-dependent global hybrid on r²SCAN, whose 24.8% of exact exchange is the inverse of r²SCAN's optical permittivity. Each relaxed cell was searched for lower electronic states. A strained one starts from the unstrained structure and magnetic order, so another form may come lower under strain. Dipoles come from the stress less the perfect supercell's, averaged over the defect's own symmetry. Charged formation energies have Kumagai and Oba's correction, with r²SCAN's static permittivity and its slope in the strain. Their dipoles take the band edge's own slope, in place of the program's estimated offset.", "known_error": "Against measurements, and as a share of their mean size, HSE06 missed the volumes of 12 dopants in Si, Ge, GaAs and diamond by 20% on average, the pressure shifts of 16 levels in Si, Ge, GaAs and InP by 19%, and the traceless dipoles of 6 defects in Si and diamond by 26%, with every clear sign right. Most of those levels' shifts are largely the band's own. No other host was checked, and so no oxide or nitride.", "definitions": "Strain and stress are positive in tension. The conventional cell's a lies along x and its b in the plane of x and y, and tensors are listed as xx, yy, zz, yz, xz and xy. The elastic dipole is minus the formation energy's slope in the strain, with the atoms' chemical potentials fixed. The relaxation volume is that energy's slope in the pressure, where 1 Å³ is 6.24 meV/GPa. It's the crystal's change of volume at a fixed number of sites. An atom's listed neighbours are only its nearest, and may leave out bonds that are over about a tenth longer. A charged defect's values depend on where its electrons go, and have the Fermi level tied to the valence band's top unless they name the conduction band. Where a strain splits either edge, dipoles and slopes take its mean, while the series takes the highest valence state and the lowest conduction one. Under biaxial strain the crystal is a film on the named plane with a free face, and under uniaxial stress a bar along the named direction with free sides, both by linear elasticity. Slopes are for the printed orientation under each equivalent plane or direction. The series takes at each sign the one that lowers the energy most, as if the defect could turn. Each charge is oriented and turned by itself, so the difference of two charges' printed slopes needn't be a level's. The values hold only for the printed form and its copies under the host's symmetry. Any form on an unlike site or along an unlike bond wasn't strained, though it can lie close in energy and have slopes of the other sign.", "notes": ["At the charge +2: In the search this pair lay above its separated parts at every Fermi level, so it isn't bound, and would last only while they can't move.", "By the search it can also take the charge -4, at which it wasn't strained."], "host_crystal": {"space_group": "P6_3/m", "a_b_c_Å": {"HSE06": [7.598, 7.598, 2.903], "DD-r²SCAN": [7.566, 7.566, 2.892], "r²SCAN": [7.605, 7.605, 2.906]}, "volume_per_atom_Å3": {"HSE06": 10.36, "DD-r²SCAN": 10.24, "r²SCAN": 10.4}, "bulk_modulus_GPa": {"HSE06": 257, "DD-r²SCAN": 269, "r²SCAN": 254}, "elastic_constants_in_HSE06_GPa": {"C11": 439, "C12": 199, "C13": 116, "C33": 571, "C44": 109, "C66": 120}, "band_gap_eV": {"HSE06": 5.78, "DD-r²SCAN": 7.01, "r²SCAN": 4.99}, "gap_under_pressure_meV_per_GPa": {"HSE06": 13.8, "DD-r²SCAN": 14.1, "r²SCAN": 14.4}, "dipole_to_add_per_unit_charge_for_the_conduction_band_in_HSE06_eV": [-4.3, -4.3, 21.1, 0.0, 0.0, 0.0]}, "states": [{"charge": 2, "net_spin_μB": 0, "structure_in_HSE06": {"point_group_within_0.1_Å": "-6", "in_words": "One Si has 1 N at 1.95 Å and 3 Si at 2.20 Å, and lies 0.50 Å from a site of N, which in the perfect crystal has 3 neighbours at a mean 1.73 Å. A second has the same distances. The host's other largest moves are N by 0.46 Å, N by 0.45 Å, Si by 0.42 Å and Si by 0.42 Å.", "nearest_atoms_Å": ["Si 0.00 0.00 -1.95", "Si 0.00 0.00 1.95", "N 0.00 0.00 -3.90", "N 0.00 0.00 3.90", "Si -0.19 -2.14 -1.46", "Si -1.75 1.23 -1.46", "Si 1.95 0.90 -1.46", "Si -0.19 -2.13 1.46", "Si -1.75 1.23 1.46", "Si 1.94 0.90 1.46"]}, "Bader_charges_and_volumes_in_HSE06": "Si +1.96 e and 8.5 Å³; Si +1.97 e and 8.4 Å³; the perfect host's N -2.39 e and 15.7 Å³; the perfect host's Si +3.19 e and 3.2 Å³", "elastic_dipole_eV": {"HSE06": [69.4, 69.4, 12.2, 0.0, 0.0, 0.0], "DD-r²SCAN": [72.1, 72.1, 12.3, 0.0, 0.0, 0.0], "r²SCAN": [69.4, 69.4, 11.9, 0.0, 0.0, 0.0]}, "relaxation_volume_Å3": {"HSE06": 32.3, "DD-r²SCAN": 32.0, "r²SCAN": 32.6}, "relaxation_volume_with_the_Fermi_level_at_the_conduction_band_Å3": {"HSE06": 36.8, "DD-r²SCAN": 36.5, "r²SCAN": 37.2}, "slopes_of_the_formation_energy": {"meV_per_%_of_biaxial_strain": {"(0 0 1)": {"HSE06": -1339, "DD-r²SCAN": -1393, "r²SCAN": -1341}}, "meV_per_%_of_strain_under_uniaxial_stress": {"[1 0 0], [1 1 0], [0 1 0]": {"HSE06": -386, "DD-r²SCAN": -401, "r²SCAN": -387}}}}, {"charge": 0, "net_spin_μB": 0, "structure_in_HSE06": {"point_group_within_0.1_Å": "-6", "in_words": "One Si has 4 Si at 2.17 to 2.25 Å, and lies 0.33 Å from a site of N, which in the perfect crystal has 3 neighbours at a mean 1.73 Å. One Si has 4 Si at 2.17 to 2.25 Å, and lies 0.32 Å from a site of N, which in the perfect crystal has 3 neighbours at a mean 1.73 Å. The host's other largest moves are N by 0.53 Å, N by 0.53 Å, N by 0.53 Å and Si by 0.43 Å.", "nearest_atoms_Å": ["Si 0.00 0.00 -1.12", "Si 0.00 0.00 1.12", "Si -0.21 -2.14 -1.43", "Si -1.74 1.25 -1.43", "Si 1.96 0.88 -1.43", "Si -0.22 -2.14 1.43", "Si -1.75 1.26 1.43", "Si 1.96 0.88 1.43", "N 2.86 0.53 0.00", "N -0.97 -2.74 -0.01", "N -1.89 2.21 -0.01"]}, "elastic_dipole_eV": {"HSE06": [63.8, 63.8, 23.7, 0.0, 0.0, 0.0], "DD-r²SCAN": [66.4, 66.4, 24.8, 0.0, 0.0, 0.0], "r²SCAN": [63.6, 63.6, 23.6, 0.0, 0.0, 0.0]}, "relaxation_volume_Å3": {"HSE06": 32.1, "DD-r²SCAN": 31.9, "r²SCAN": 32.3}, "slopes_of_the_formation_energy": {"meV_per_%_of_biaxial_strain": {"(0 0 1)": {"HSE06": -1179, "DD-r²SCAN": -1227, "r²SCAN": -1179}}, "meV_per_%_of_strain_under_uniaxial_stress": {"[1 0 0], [1 1 0], [0 1 0]": {"HSE06": -340, "DD-r²SCAN": -353, "r²SCAN": -341}}}}, {"charge": -2, "net_spin_μB": 0, "structure_in_HSE06": {"point_group_within_0.1_Å": "m", "in_words": "One Si lies between the sites, with 3 Si at 2.15 to 2.20 Å. A second has the same distances. A site of N, which in the perfect crystal has 3 neighbours at a mean 1.73 Å, is empty, with 2 Si at 1.82 to 1.89 Å and 1 Si at 2.06 Å from its middle. A site of N, which in the perfect crystal has 3 neighbours at a mean 1.73 Å, is empty, with 2 Si at 1.83 to 1.89 Å and 1 Si at 2.06 Å from its middle. The host's other largest moves are N by 0.66 Å, N by 0.50 Å, Si by 0.33 Å and Si by 0.33 Å.", "nearest_atoms_Å": ["Si 0.55 -0.05 -1.44", "Si 0.55 -0.05 1.44", "Si -0.50 1.01 -3.00", "Si -0.50 1.01 3.00", "Si -0.48 1.26 0.00", "Si -0.37 -2.00 -1.43", "Si -0.37 -2.00 1.42", "N 0.77 2.51 0.00", "N 0.36 -2.77 -0.01"]}, "elastic_dipole_eV": {"HSE06": [10.5, 54.2, 41.9, 0.0, 0.0, 7.3], "DD-r²SCAN": [11.0, 58.4, 44.1, 0.0, 0.0, 7.5], "r²SCAN": [10.9, 56.2, 42.1, 0.0, 0.0, 7.0]}, "relaxation_volume_Å3": {"HSE06": 22.0, "DD-r²SCAN": 22.4, "r²SCAN": 22.8}, "relaxation_volume_with_the_Fermi_level_at_the_conduction_band_Å3": {"HSE06": 17.6, "DD-r²SCAN": 17.9, "r²SCAN": 18.2}, "slopes_of_the_formation_energy": {"meV_per_%_of_biaxial_strain": {"(0 0 1)": {"HSE06": -477, "DD-r²SCAN": -517, "r²SCAN": -504}}, "meV_per_%_of_strain_under_uniaxial_stress": {"[1 0 0]": {"HSE06": 173, "DD-r²SCAN": 189, "r²SCAN": 176}, "[1 1 0]": {"HSE06": -383, "DD-r²SCAN": -411, "r²SCAN": -392}, "[0 1 0]": {"HSE06": -203, "DD-r²SCAN": -225, "r²SCAN": -220}}}}], "levels": [{"transition": "(+2/0)", "above_the_valence_band_eV": {"HSE06": 1.2, "DD-r²SCAN": 1.69, "r²SCAN": 0.53}, "growth_of_its_distance_from_the_valence_band_meV_per_GPa": {"HSE06": -1, "DD-r²SCAN": 0, "r²SCAN": -1}, "growth_of_its_distance_from_the_conduction_band_meV_per_GPa": {"HSE06": 15, "DD-r²SCAN": 14, "r²SCAN": 15}}, {"transition": "(0/-2)", "notes": ["These charges' lowest forms are different centres, on unlike sites, along unlike axes or with their parts exchanged. So this level and its shifts hold only if the defect can move from one to the other."], "above_the_valence_band_eV": {"HSE06": 4.93, "DD-r²SCAN": 5.58, "r²SCAN": 4.3}, "growth_of_its_distance_from_the_valence_band_meV_per_GPa": {"HSE06": -31, "DD-r²SCAN": -30, "r²SCAN": -30}, "growth_of_its_distance_from_the_conduction_band_meV_per_GPa": {"HSE06": 45, "DD-r²SCAN": 44, "r²SCAN": 44}}], "agreement_of_the_methods": "Each of the defect's volumes and slopes has 3 methods. Of the 16 that aren't close to zero, they agree on every sign, and their range is a median 4% of the largest size. They agree on the order of the charges' volumes.", "series_in_HSE06": {"hydrostatic_pressure": {"volume_change_%": [-1.5, 0.0, 1.5], "pressure_GPa": [3.96, 0.0, -3.74], "band_gap_eV": [5.837, 5.784, 5.731], "charge_+2": {"change_in_formation_energy_meV": [781, 0, -773], "the_same_at_the_conduction_band_meV": [888, 0, -879], "mean_distance_from_Si_to_its_1_nearest_N_Å": [1.942, 1.948, 1.953]}, "charge_0": {"change_in_formation_energy_meV": [773, 0, -768], "mean_distance_from_Si_to_its_4_nearest_Si_Å": [2.182, 2.191, 2.199]}, "charge_-2": {"change_in_formation_energy_meV": [511, 0, -531], "mean_distance_from_Si_to_its_3_nearest_Si_Å": [2.169, 2.171, 2.175]}, "(+2/0)_above_the_valence_band_eV": [1.195, 1.199, 1.202], "(0/-2)_between_different_centres_above_the_valence_band_eV": [4.803, 4.934, 5.052]}, "biaxial_strain_on_(0 0 1)": {"strain_%": [-2.0, -1.0, 0.0, 1.0, 2.0], "stress_GPa": [-12.24, -6.02, 0.0, 5.8, 11.34], "volume_change_per_unit_strain": 1.59, "band_gap_eV": [5.433, 5.61, 5.784, 5.918, 5.763], "rise_of_the_valence_top_beyond_its_mean_slope_meV": [2, 1, 0, 1, 4], "charge_+2": {"change_in_formation_energy_meV": [2606, 1324, 0, -1356, -2730], "the_same_at_the_conduction_band_meV": [1904, 976, 0, -1087, -2771], "mean_distance_from_Si_to_its_1_nearest_N_Å": [1.934, 1.941, 1.948, 1.952, 1.954]}, "charge_0": {"change_in_formation_energy_meV": [2293, 1165, 0, -1190, -2396], "mean_distance_from_Si_to_its_4_nearest_Si_Å": [2.169, 2.179, 2.191, 2.202, 2.215]}, "charge_-2": {"change_in_formation_energy_meV": [836, 443, 0, -488, -1018], "mean_distance_from_Si_to_its_3_nearest_Si_Å": [2.166, 2.168, 2.171, 2.176, 2.181]}, "(+2/0)_above_the_valence_band_eV": [1.043, 1.12, 1.199, 1.282, 1.366], "(0/-2)_between_different_centres_above_the_valence_band_eV": [4.206, 4.573, 4.934, 5.285, 5.623]}, "uniaxial_stress_along_[1 0 0]_unless_another_is_named": {"strain_%": [-1.0, 0.0, 1.0], "stress_GPa": [-3.38, 0.0, 3.43], "volume_change_per_unit_strain": 0.46, "band_gap_eV": [5.732, 5.784, 5.831], "charge_+2": {"change_in_formation_energy_meV": [380, 0, -393], "the_same_at_the_conduction_band_meV": [277, 0, -298], "mean_distance_from_Si_to_its_1_nearest_N_Å": [1.946, 1.948, 1.949]}, "charge_0": {"change_in_formation_energy_meV": [332, 0, -347], "mean_distance_from_Si_to_its_4_nearest_Si_Å": [2.188, 2.191, 2.194]}, "charge_-2": {"direction": ["[1 0 0]", null, "[1 1 0]"], "change_in_formation_energy_meV": [-180, 0, -381], "mean_distance_from_Si_to_its_3_nearest_Si_Å": [2.172, 2.171, 2.174]}, "(+2/0)_above_the_valence_band_eV": [1.175, 1.199, 1.222], "(0/-2)_between_different_centres_above_the_valence_band_eV": [4.678, 4.934, 4.917]}}, "run_times": ["HSE06 relaxation and search for lower states of the perfect supercell, in the DFT code (168 atoms): 25 s on one H200.", "HSE06 relaxation and search for lower states, in the DFT code, 3 runs (168 atoms): 23 to 32 s each on one H100.", "HSE06 relaxations and searches for lower states under strain of the perfect supercell, in the DFT code, 3 runs (168 atoms): 36 to 72 s each on one H200.", "HSE06 relaxations and searches for lower states under strain, in the DFT code, 3 runs (168 atoms): 127 to 134 s each on one H100.", "HSE06 relaxations and searches for lower states under strain of the perfect supercell, in the DFT code (168 atoms): 38 s on one H100.", "DD-r²SCAN relaxation and search for lower states of the perfect supercell, in the DFT code (168 atoms): 33 s on one H100.", "DD-r²SCAN relaxation and search for lower states, in the DFT code, 3 runs (168 atoms): 31 to 32 s each on one H100.", "r²SCAN relaxation and search for lower states of the perfect supercell, in the DFT code (168 atoms): 95 s on 8 vCPUs (AMD EPYC).", "r²SCAN relaxation and search for lower states, in the DFT code, 3 runs (168 atoms): 108 to 143 s each on 8 vCPUs (AMD EPYC 9755)."]}